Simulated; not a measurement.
{"formula": "GdCmV2O8", "space_group": "I-4m2", "property": "magnetic ground state among collinear orders", "method": {"name": "r²SCAN", "program": "dft", "known_error": "On compounds of Ce, Yb and the actinides in our tests, it told rightly whether a magnet has a net moment or is an antiferromagnet in 29 of 41, and gave moments to 30 of 43 that have no magnetic order."}, "notes": ["The moments are spins alone, and a site's is that within a sphere whose radius is about 0.4 of its atom's shortest bond.", "A label such as V1 counts that element's sites, in the structure's order.", "The values with spin–orbit coupling rest on a further run, with no atom moved and the spins started along c. All the others leave it out.", "Nearly all the compounds of Cm from which the hull is built are copies of like elements' compounds, so a missing competing phase is likelier than usual.", "The gap in r²SCAN is typically 20 to 30% too narrow, by our tests.", "With spin–orbit coupling a gap in r²SCAN is usually too narrow, so it needn't be nearer the real one than the gap without."], "caution": "Some of these results are doubtful; see the notes after them.", "structure": {"cell": {"a": 7.259, "c": 6.375}, "sites": [["Gd", "2a", 0, 0, 0], ["Cm", "2c", 0, 0.5, 0.25], ["V", "2b", 0, 0, 0.5], ["V", "2d", 0, 0.5, 0.75], ["O", "8i", 0.1804, 0, 0.6722], ["O", "8i", 0.3169, 0, 0.0811]], "relaxed_in": "r²SCAN", "starting_structure": "a guess, made by putting other elements into another crystal's structure, with its cell estimated from like compounds, by learned potentials and a fit to DFT's volumes"}, "values": {"magnetic_order": "ferrimagnetic", "kind_of_order_is_decided_in_this_method": true, "net_moment_μB_per_formula_unit": 0.0, "site_moments_μB": {"Gd": 6.88, "Cm": -6.43, "V1": -0.03}, "with_spin_orbit": {"sizes_of_spin_moments_μB": {"Gd": 6.85, "Cm": 6.24}, "net_spin_moment_μB_per_formula_unit": 0.14}, "without_it_on_the_same_k_points": {"sizes_of_spin_moments_μB": {"Gd": 6.88, "Cm": 6.43}, "net_spin_moment_μB_per_formula_unit": 0.0}, "list_of_orders": [{"order": "the ground state's order (spins opposed in none of the Cm–Cm pairs at 6.04 Å and all of the Cm–Gd pairs at 3.96 Å)", "energy_meV_per_magnetic_atom": -4.1}, {"order": "spins opposed in half of the Cm–Cm pairs at 6.04 Å and 3/4 of the Cm–Gd pairs at 3.96 Å", "energy_meV_per_magnetic_atom": -3.1}, {"order": "spins opposed in half of the Cm–Cm pairs at 6.04 Å and half of the Cm–Gd pairs at 3.96 Å", "energy_meV_per_magnetic_atom": -2.2}, {"order": "spins opposed in all of the Cm–Cm pairs at 6.04 Å and half of the Cm–Gd pairs at 3.96 Å", "energy_meV_per_magnetic_atom": -2.0}, {"order": "parallel spins", "energy_meV_per_magnetic_atom": 0}]}, "ground_state": {"method": "r²SCAN", "program": "dft", "energy_above_hull_meV_per_atom": 1}, "notes_on_the_results": {"notes": ["By their coarse meshes of k-points, the list's energies can be several meV off.", "Spins are opposed in all of the Cm–Gd pairs at 3.96 Å.", "This is the lowest state found from six collinear starts. The list's distances and energies, per Gd or Cm atom, are from rougher runs with fewer k-points, on the structure relaxed from parallel spins. With the full k-points, and relaxed only where that promised a gain, this state lies 4.1 meV per Gd or Cm atom below parallel spins. Relaxing this order promised next to no gain, so its structure is the one to which the parallel start relaxed. The list leaves out further states, from −1.2 up."]}}